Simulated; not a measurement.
{"material": "Fm-3m Li₂S(110) on Pca2₁ HfO₂(110)", "family": "junctions of semiconductors and insulators", "design": {"substrate": "HfO2 Pca2_1", "film": "Li2S", "fit": 1}, "method": "One abrupt interface between two stoichiometric slabs in vacuum, at 0 K, with the film strained to the substrate. Indices are on the axes of each space group's standard setting. Each crystal was relaxed beforehand in r²SCAN+rVV10 in VASP. The learned potential PET-MAD ranked its faces and endings, and with D3 chose the arrangement, and but for magnetic metals and some other magnets set the film's thinning and inner displacements and each slab's far face, which DFT holds as they are. r²SCAN+rVV10 in our DFT code (PAW, 480 eV, dipole correction) relaxed up to 6 Å on each side of the interface, and the same atoms of each slab alone, for up to three pairs of endings. The values are those of the pair with the highest work of separation less the cost of its two cuts, which is the potential's less what the bare slabs gain in DFT. Band edges are those of the unstrained bulk crystals in HSE06, plus any spin–orbit shift from r²SCAN in VASP, lined up by the atoms' potentials in each slab's middle, and followed to the interface along any field there.", "check_against_measurements": {"summary": "The valence offsets were compared with published measurements on 103 pairs, whatever face was measured, and the conduction offsets on 40, many of them derived from measured gaps. They were 0.91 and 0.93 eV off (root mean square). Half of the valence offsets were within 0.38 eV, but 19 missed by over 1 eV, and the worst by 3.9 eV. Sorted afterwards, those with a face that is said to be made neutral by a partly filled plane, or with a warning of a field, did no better than predicting no change, and those with a gap of over 6 eV were about 1.2 eV off. The work and the dipole are unchecked. About a fifth of the library was added after this comparison: most of its magnets, ordered alloys and semimetals, every crystal of over 24 atoms, and those with Pr, Nd or a noble gas.", "properties": {"valence offset": {"bar": "missed, with a mean error in a change of 0.92 eV, against a bar of 0.35 and 1.76 for predicting no change", "least_change_taken_as_resolved": "0.95 eV"}, "conduction offset": {"bar": "missed, with a mean error in a change of 0.70 eV, against a bar of 0.35 and 1.42 for predicting no change", "least_change_taken_as_resolved": "0.95 eV"}}}, "known_limit": "Our DFT code often warns that a k-mesh, which is shifted off Γ, lacks the crystal's symmetry. For 107 bulk crystals with that warning, the HSE06 gaps were within 0.1 eV of VASP's. Its effect on the slabs is untested.", "warnings": ["Nothing tests how far the two crystals would react in time, or whether this interface could be grown. Other faces, endings or oxygen contents can give very different values."], "caution": "Some of these results are doubtful; see the notes after them.", "substrate": {"formula": "HfO2", "space_group": "Pca2_1", "lattice_lengths_A": [5.223, 5.015, 5.037], "face": "(110)", "cells_in_the_ending": 1, "outer_planes_before_relaxing": "HfO₃, Hf at 0.4 Å, O at 0.9 Å, O at 1.3 Å", "on_the_relaxed_bare_face": "each element's outermost atom lies at a depth of 0.0 Å for O and 0.4 Å for Hf", "hse06_gap_eV": 6.04, "r2scan_rvv10_gap_without_spin_orbit_coupling_eV": 4.95, "spin_orbit_coupling_included": true, "bare_ionisation_energy_eV": 7.11, "bare_electron_affinity_eV": 1.07}, "film": {"formula": "Li2S", "space_group": "Fm-3m", "lattice_lengths_A": [5.66, 5.66, 5.66], "face": "(110)", "cells_in_the_ending": 1, "outer_planes_before_relaxing": "Li₂S, Li₂S at 2.0 Å", "on_the_relaxed_bare_face": "each element's outermost atom lies at a depth of 0.0 Å for S and 0.1 Å for Li", "note": "The lattice lengths are the unstrained crystal's, and the bare levels the strained film's.", "hse06_gap_eV": 4.32, "r2scan_rvv10_gap_without_spin_orbit_coupling_eV": 3.8, "spin_orbit_coupling_included": false, "bare_ionisation_energy_eV": 6.19, "bare_electron_affinity_eV": 1.86}, "fit": "3 cells of Li₂S(110) on 2 of HfO₂(110), with [1-1-2] along [1-10], in 72.9 Å² and 201 atoms; the film is strained by +4.5% and +2.8% in the plane and −1.3% along its normal", "values": {"valence_offset_eV": 1.25, "conduction_offset_eV": -0.47, "work_of_separation_J_per_m2": 1.27, "shortest_distance_across_A": 1.84, "interface_dipole_eV": 0.32, "alignment": "straddling (type I), with the lower conduction edge in Li₂S and the higher valence edge in Li₂S"}, "standard_errors": {"work_of_separation_J_per_m2": 0.05, "valence_offset_eV": 0.42, "conduction_offset_eV": 0.42, "interface_dipole_eV": 0.38, "shortest_distance_across_A": 0.03}, "definitions": {"valence_offset_eV": "The film's valence edge less the substrate's.", "conduction_offset_eV": "The film's conduction edge less the substrate's.", "work_of_separation_J_per_m2": "The energy to part the interface into two relaxed slabs, with the film still strained.", "shortest_distance_across_A": "The shortest distance between an atom of the substrate and one of the film.", "interface_dipole_eV": "How far joining raises the film's levels against the substrate's, from where a common vacuum level puts them.", "standard_errors": "Rough allowances for tied endings, a field in a slab, charge in r²SCAN's bands or a semimetal's gap on the k-mesh. They aren't statistical, and leave out the method's own error."}, "search": ["the learned potential PET-MAD, with D3's dispersion, relaxed 32 placings of 2 pairs of endings, and has a work of separation of 1.37 J/m² for this one", "HfO₂ ends, before relaxing and in one cell of its face, in HfO₃, Hf at 0.4 Å, O at 0.9 Å, O at 1.3 Å", "Li₂S ends, before relaxing and in one cell of its face, in Li₂S, Li₂S at 2.0 Å"], "other_endings": ["in the same DFT with HfO₂ ending in O, Hf₂O at 0.6 Å, O₂ at 0.9 Å, HfO₃ at 2.4 Å, which ranks 0.03 J/m² behind: valence offset +2.08 eV, conduction offset +0.36 eV, dipole +1.09 eV and work of separation 1.38 J/m², with a bare ionisation energy of 7.17 eV for HfO₂ and Li–O nearest across (its joined cell's furthest atom, of Li, moved 2.43 Å; less sure, for a rearranged joined cell and the start of a reaction or of mixing)", "another pair of endings ties with the first, in this ranking or in the potential's alone, so its values could have come first"], "bonding": "shortest distance across 1.84 Å (Li–O, the film's atom first); contacts within 1.17 times their covalent radii and 0.7 Å of both atoms' shortest: Li–O 9.6 per nm² at 1.84–2.03 Å, S–Hf 4.1 per nm² at 2.54–2.65 Å", "structure": {"cell_A": [[0.0, 7.24, 0.0], [-10.074, 0.0, 0.0], [0.0, 0.0, 48.0]], "symbols": "O O O Hf Hf O O Hf Hf O O O O O O Hf Hf O O Hf Hf O O O O O O Hf Hf O O Hf Hf O O O O O O Hf Hf O O Hf Hf O O O O O O Hf Hf O O Hf Hf O O O O O O Hf Hf O O Hf Hf O O O O O O Hf Hf O O Hf Hf O O O O O O Hf Hf O O Hf Hf O O O O O O Hf Hf O O Hf Hf O O O O O O Hf Hf O O Hf Hf O O O Li Li S Li Li S Li Li S Li Li S Li Li S Li Li S Li Li S Li Li S Li Li S Li Li S Li Li S Li Li S Li Li S Li Li S Li Li S Li Li S Li Li S Li Li S Li Li S Li Li S Li Li S Li Li S Li Li S Li Li S Li Li S Li Li S Li Li S", "substrate_atoms": 120, "positions_from_the_learned_potential_A": [[-3.82, 3.31, 6.8], [-1.64, 0.47, 6.83], [-1.22, 3.24, 6.97], [-5.0, 4.9, 7.24], [-5.1, 1.58, 7.27], [-4.19, 6.81, 7.32], [-1.77, 5.32, 8.13], [-2.51, 3.36, 8.55], [-2.5, 7.16, 8.57], [-3.76, 1.67, 8.9], [-4.29, 4.51, 9.0], [-1.22, 1.63, 9.01], [-3.78, 6.79, 10.37], [-1.81, 3.94, 10.42], [-1.26, 6.7, 10.52], [-5.02, 1.24, 10.69], [-5.06, 5.04, 10.83], [-4.33, 3.07, 11.28], [-1.82, 1.58, 11.73], [-2.52, 6.87, 12.23], [-2.52, 3.38, 12.36], [-3.78, 5.2, 12.51], [-4.34, 0.69, 12.58], [-1.26, 5.09, 12.62], [-3.78, 3.04, 14.02], [-1.82, 0.19, 14.06], [-1.26, 2.92, 14.13], [-5.03, 4.74, 14.28], [-5.03, 1.25, 14.41], [-4.34, 6.54, 14.91], [-1.82, 5.05, 15.34], [-2.52, 3.11, 15.85], [-2.52, 6.85, 15.98], [-3.78, 1.43, 16.12], [-4.34, 4.16, 16.2], [-1.26, 1.32, 16.23], [-3.78, 6.51, 17.64], [-1.82, 3.67, 17.68], [-1.26, 6.39, 17.75], [-5.03, 0.98, 17.9], [-5.03, 4.72, 18.02], [-4.33, 2.79, 18.52], [-1.77, 1.3, 19.03], [-2.51, 6.57, 19.46], [-2.53, 3.08, 19.61], [-3.78, 4.95, 19.72], [-4.26, 0.48, 19.83], [-1.25, 4.72, 19.93], [-3.76, 2.93, 21.28], [-1.83, 7.0, 21.32], [-1.27, 2.58, 21.57], [-5.06, 4.51, 21.54], [-5.0, 1.03, 21.65], [-4.4, 6.31, 22.13], [-1.57, 4.83, 22.97], [-2.6, 2.98, 23.19], [-2.67, 6.58, 23.22], [-3.58, 1.24, 23.07], [-4.18, 4.09, 23.54], [-1.13, 0.55, 23.69], [-8.86, 3.31, 6.8], [-6.67, 0.47, 6.83], [-6.25, 3.24, 6.97], [-10.04, 4.9, 7.24], [-0.06, 1.58, 7.27], [-9.23, 6.81, 7.32], [-6.81, 5.32, 8.13], [-7.55, 3.36, 8.55], [-7.53, 7.16, 8.57], [-8.8, 1.67, 8.9], [-9.32, 4.51, 9.0], [-6.26, 1.63, 9.01], [-8.82, 6.79, 10.37], [-6.85, 3.94, 10.42], [-6.3, 6.7, 10.52], [-10.05, 1.24, 10.69], [-0.02, 5.04, 10.83], [-9.37, 3.07, 11.28], [-6.86, 1.58, 11.73], [-7.55, 6.87, 12.23], [-7.55, 3.38, 12.36], [-8.81, 5.2, 12.51], [-9.38, 0.69, 12.58], [-6.29, 5.09, 12.62], [-8.81, 3.04, 14.02], [-6.86, 0.19, 14.06], [-6.29, 2.92, 14.13], [-10.07, 4.74, 14.28], [-10.07, 1.25, 14.41], [-9.38, 6.54, 14.91], [-6.86, 5.05, 15.34], [-7.55, 3.11, 15.85], [-7.55, 6.85, 15.98], [-8.81, 1.43, 16.12], [-9.38, 4.16, 16.2], [-6.29, 1.32, 16.23], [-8.81, 6.51, 17.64], [-6.86, 3.67, 17.68], [-6.29, 6.39, 17.75], [-10.07, 0.98, 17.9], [-10.07, 4.72, 18.02], [-9.37, 2.77, 18.5], [-6.86, 1.27, 18.95], [-7.57, 6.57, 19.46], [-7.55, 3.09, 19.54], [-8.82, 4.89, 19.74], [-9.4, 0.35, 19.87], [-6.3, 4.81, 19.86], [-8.79, 2.69, 21.2], [-6.78, 7.11, 21.27], [-6.27, 2.64, 21.25], [-10.05, 4.35, 21.61], [-0.1, 0.81, 21.71], [-9.27, 6.12, 22.18], [-6.78, 4.68, 22.71], [-7.57, 2.73, 22.88], [-7.52, 6.62, 23.11], [-8.76, 1.06, 23.22], [-9.27, 3.63, 23.48], [-6.31, 1.14, 23.52], [-0.08, 5.16, 41.14], [-1.96, 0.66, 41.14], [-1.02, 2.91, 41.2], [-3.54, 6.54, 39.28], [-1.86, 4.11, 39.28], [-1.02, 6.53, 39.33], [-0.18, 5.32, 37.32], [-1.87, 0.51, 37.32], [-7.74, 5.33, 37.3], [-0.18, 1.7, 35.35], [-1.87, 4.12, 35.35], [-1.02, 6.53, 35.35], [-0.18, 5.32, 33.38], [-1.87, 0.5, 33.38], [-1.02, 2.91, 33.38], [-3.54, 6.53, 31.41], [-8.58, 6.54, 31.41], [-1.02, 6.53, 31.41], [-0.13, 5.34, 29.43], [-1.83, 0.54, 29.44], [-1.01, 2.95, 29.45], [-3.46, 6.36, 27.64], [-1.88, 4.27, 27.47], [-0.94, 6.58, 27.56], [-0.02, 4.77, 24.65], [-1.57, 0.47, 25.59], [-1.54, 2.91, 25.61], [-6.8, 0.34, 41.14], [-8.67, 3.07, 41.14], [-7.74, 5.32, 41.2], [-0.18, 1.71, 39.28], [-8.57, 6.53, 39.28], [-7.74, 1.71, 39.33], [-6.89, 0.49, 37.32], [-8.59, 2.92, 37.32], [-4.38, 0.5, 37.3], [-6.9, 4.12, 35.35], [-8.58, 6.54, 35.35], [-7.74, 1.71, 35.35], [-6.9, 0.5, 33.38], [-8.58, 2.92, 33.38], [-7.74, 5.33, 33.38], [-0.18, 1.7, 31.41], [-5.22, 1.71, 31.41], [-7.74, 1.71, 31.41], [-7.01, 0.41, 29.43], [-8.56, 2.96, 29.41], [-7.74, 5.32, 29.43], [-0.15, 1.79, 27.5], [-8.6, 6.69, 27.35], [-7.75, 1.77, 27.43], [-6.19, 0.62, 25.44], [-9.92, 1.92, 24.36], [-7.53, 5.77, 25.47], [-3.44, 2.75, 41.14], [-5.32, 5.48, 41.14], [-4.38, 0.5, 41.2], [-6.9, 4.12, 39.28], [-5.22, 1.7, 39.28], [-4.38, 4.12, 39.33], [-3.54, 2.9, 37.32], [-5.23, 5.34, 37.32], [-1.02, 2.91, 37.3], [-3.54, 6.53, 35.35], [-5.22, 1.71, 35.35], [-4.38, 4.12, 35.35], [-3.54, 2.91, 33.38], [-5.22, 5.33, 33.38], [-4.38, 0.5, 33.38], [-6.9, 4.12, 31.41], [-1.87, 4.12, 31.41], [-4.38, 4.12, 31.41], [-3.45, 2.9, 29.47], [-5.3, 5.28, 29.41], [-4.4, 0.49, 29.45], [-7.05, 4.19, 27.24], [-5.6, 2.07, 28.16], [-4.46, 3.99, 27.53], [-3.64, 2.12, 26.22], [-4.97, 4.91, 25.1], [-3.86, 7.0, 25.51]], "relaxed_positions_A": [[-3.82, 3.31, 6.8], [-1.64, 0.47, 6.83], [-1.22, 3.24, 6.97], [-5.0, 4.9, 7.24], [-5.1, 1.58, 7.27], [-4.19, 6.81, 7.32], [-1.77, 5.32, 8.13], [-2.51, 3.36, 8.55], [-2.5, 7.16, 8.57], [-3.76, 1.67, 8.9], [-4.29, 4.51, 9.0], [-1.22, 1.63, 9.01], [-3.78, 6.79, 10.37], [-1.81, 3.94, 10.42], [-1.26, 6.7, 10.52], [-5.02, 1.24, 10.69], [-5.06, 5.04, 10.83], [-4.33, 3.07, 11.28], [-1.82, 1.58, 11.73], [-2.52, 6.87, 12.23], [-2.52, 3.38, 12.36], [-3.78, 5.2, 12.51], [-4.34, 0.69, 12.58], [-1.26, 5.09, 12.62], [-3.78, 3.04, 14.02], [-1.82, 0.19, 14.06], [-1.26, 2.92, 14.13], [-5.03, 4.74, 14.28], [-5.03, 1.25, 14.41], [-4.34, 6.54, 14.91], [-1.82, 5.05, 15.34], [-2.52, 3.11, 15.85], [-2.52, 6.85, 15.98], [-3.78, 1.43, 16.12], [-4.34, 4.16, 16.2], [-1.26, 1.32, 16.23], [-3.78, 6.51, 17.64], [-1.82, 3.67, 17.68], [-1.26, 6.39, 17.75], [-5.03, 0.98, 17.9], [-5.03, 4.72, 18.02], [-4.34, 2.78, 18.52], [-1.79, 1.29, 19.01], [-2.51, 6.57, 19.46], [-2.53, 3.08, 19.61], [-3.79, 4.95, 19.72], [-4.28, 0.46, 19.82], [-1.26, 4.72, 19.92], [-3.78, 2.92, 21.27], [-1.84, 7.02, 21.3], [-1.28, 2.57, 21.54], [-5.07, 4.5, 21.55], [-5.0, 1.02, 21.64], [-4.42, 6.3, 22.14], [-1.65, 4.82, 22.87], [-2.61, 2.97, 23.19], [-2.67, 6.59, 23.21], [-3.57, 1.22, 23.03], [-4.22, 4.03, 23.55], [-1.14, 0.56, 23.68], [-8.86, 3.31, 6.8], [-6.67, 0.47, 6.83], [-6.25, 3.24, 6.97], [-10.04, 4.9, 7.24], [-0.06, 1.58, 7.27], [-9.23, 6.81, 7.32], [-6.81, 5.32, 8.13], [-7.55, 3.36, 8.55], [-7.53, 7.16, 8.57], [-8.8, 1.67, 8.9], [-9.32, 4.51, 9.0], [-6.26, 1.63, 9.01], [-8.82, 6.79, 10.37], [-6.85, 3.94, 10.42], [-6.3, 6.7, 10.52], [-10.05, 1.24, 10.69], [-0.02, 5.04, 10.83], [-9.37, 3.07, 11.28], [-6.86, 1.58, 11.73], [-7.55, 6.87, 12.23], [-7.55, 3.38, 12.36], [-8.81, 5.2, 12.51], [-9.38, 0.69, 12.58], [-6.29, 5.09, 12.62], [-8.81, 3.04, 14.02], [-6.86, 0.19, 14.06], [-6.29, 2.92, 14.13], [-10.07, 4.74, 14.28], [-10.07, 1.25, 14.41], [-9.38, 6.54, 14.91], [-6.86, 5.05, 15.34], [-7.55, 3.11, 15.85], [-7.55, 6.85, 15.98], [-8.81, 1.43, 16.12], [-9.38, 4.16, 16.2], [-6.29, 1.32, 16.23], [-8.81, 6.51, 17.64], [-6.86, 3.67, 17.68], [-6.29, 6.39, 17.75], [-10.07, 0.98, 17.9], [-10.07, 4.72, 18.02], [-9.38, 2.77, 18.5], [-6.88, 1.27, 18.94], [-7.57, 6.57, 19.46], [-7.55, 3.09, 19.55], [-8.82, 4.89, 19.73], [-9.41, 0.35, 19.86], [-6.3, 4.81, 19.85], [-8.8, 2.69, 21.2], [-6.79, 7.1, 21.26], [-6.28, 2.63, 21.26], [-10.07, 4.35, 21.61], [-0.1, 0.82, 21.7], [-9.29, 6.13, 22.18], [-6.81, 4.68, 22.68], [-7.58, 2.73, 22.89], [-7.54, 6.62, 23.1], [-8.76, 1.06, 23.21], [-9.3, 3.62, 23.48], [-6.32, 1.12, 23.51], [-0.06, 5.17, 41.19], [-1.93, 0.66, 41.2], [-1.0, 2.92, 41.26], [-3.52, 6.54, 39.33], [-1.83, 4.12, 39.34], [-1.0, 6.54, 39.39], [-0.15, 5.32, 37.38], [-1.85, 0.52, 37.38], [-7.72, 5.33, 37.36], [-0.16, 1.71, 35.41], [-1.84, 4.13, 35.41], [-1.0, 6.54, 35.41], [-0.16, 5.33, 33.44], [-1.84, 0.51, 33.44], [-1.0, 2.92, 33.44], [-3.52, 6.54, 31.46], [-8.56, 6.54, 31.46], [-1.0, 6.54, 31.46], [-0.11, 5.36, 29.47], [-1.8, 0.53, 29.48], [-0.99, 2.95, 29.48], [-3.45, 6.37, 27.64], [-1.86, 4.27, 27.5], [-0.91, 6.58, 27.57], [0.26, 4.68, 24.9], [-1.57, 0.46, 25.59], [-1.52, 2.92, 25.61], [-6.77, 0.35, 41.19], [-8.65, 3.08, 41.2], [-7.71, 5.33, 41.26], [-0.16, 1.72, 39.33], [-8.55, 6.53, 39.34], [-7.71, 1.71, 39.39], [-6.87, 0.5, 37.38], [-8.56, 2.93, 37.38], [-4.36, 0.51, 37.36], [-6.87, 4.12, 35.41], [-8.56, 6.54, 35.41], [-7.72, 1.71, 35.41], [-6.87, 0.5, 33.44], [-8.56, 2.92, 33.44], [-7.72, 5.33, 33.44], [-0.16, 1.71, 31.46], [-5.2, 1.72, 31.46], [-7.72, 1.71, 31.46], [-6.98, 0.41, 29.48], [-8.54, 2.96, 29.44], [-7.72, 5.33, 29.46], [-0.14, 1.79, 27.52], [-8.56, 6.7, 27.38], [-7.73, 1.8, 27.42], [-6.18, 0.61, 25.42], [-9.93, 1.9, 24.36], [-7.52, 5.74, 25.48], [-3.41, 2.76, 41.19], [-5.29, 5.49, 41.2], [-4.36, 0.5, 41.26], [-6.88, 4.13, 39.33], [-5.19, 1.71, 39.34], [-4.36, 4.13, 39.39], [-3.51, 2.91, 37.38], [-5.2, 5.34, 37.38], [-1.0, 2.92, 37.36], [-3.52, 6.54, 35.41], [-5.2, 1.72, 35.41], [-4.36, 4.13, 35.41], [-3.52, 2.92, 33.44], [-5.2, 5.34, 33.44], [-4.36, 0.51, 33.44], [-6.87, 4.12, 31.46], [-1.84, 4.13, 31.46], [-4.36, 4.13, 31.46], [-3.43, 2.91, 29.52], [-5.27, 5.29, 29.47], [-4.37, 0.49, 29.48], [-6.99, 4.21, 27.3], [-5.57, 2.06, 28.18], [-4.44, 3.99, 27.57], [-3.59, 2.11, 26.29], [-4.94, 4.88, 25.14], [-3.85, 7.01, 25.51]], "largest_force_eV_per_A": 0.069}, "notes_on_the_results": {"warnings": ["The joined cell has rearranged, moving an atom of Li in Li₂S by 2.1 Å, and another search could end elsewhere.", "The crystals have begun to react or mix, and the values include that. These atoms have lost at least half of their shortest bonds to their own crystal, and are bonded to the other: 1 Li of Li₂S (from S to O)."]}, "run_times": ["structure search with the learned potential PET-MAD and D3 (201 atoms): 360 s on 16 vCPUs (Intel Xeon).", "r²SCAN+rVV10 potentials and edges of a bulk crystal in our DFT code, 2 runs (3 to 12 atoms): 6 to 10 s each on 16 vCPUs (AMD EPYC, Intel Xeon).", "HSE06 band edges of a bulk crystal in our DFT code, 2 runs (3 to 12 atoms): 5 to 11 s each on 16 vCPUs (AMD EPYC).", "r²SCAN+rVV10 relaxation of a slab in our DFT code, 5 runs (81 to 201 atoms): 28 to 720 s each on 16 vCPUs (AMD EPYC).", "r²SCAN+rVV10 single point of a slab in our DFT code, 5 runs (81 to 201 atoms): 23 to 172 s each on 16 vCPUs (AMD EPYC)."]}